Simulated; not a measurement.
{"formula": "NbSe3", "space_group": "P2_1/m", "property": "orbital make-up of the electronic states", "method": {"name": "r²SCAN+rVV10, with Löwdin's projections of the states", "program": "our DFT code", "known_error": "In our tests on 61 crystals, our DFT code and VASP agreed within 0.05 eV on a centre and 1 point on a share nine times in ten, but another choice of orbitals often changes a share by 10 to 60% of itself, and typically moves a centre by 0.1 eV, or by 0.3 for an early metal's d and 0.7 for a metal's p."}, "notes": ["Our DFT code projects the states on free atoms' orbitals, made orthogonal by Löwdin's method, and our own script averages over energy, so counts and shares are approximate.", "A shell's centre is the mean energy of the middle 80% of its filled states, over all its element's atoms, and its marks are the means around their 10% and 90% points. Its count includes its share of the bonds, so a formally empty shell has one too.", "Energies are from the Fermi level, and states are counted down to −17 eV. A shell may have gaps between its marks, so its centre is a mean and needn't be a level. Weight in a distant band can pull a mark far out, and the centre too.", "Densities of states are of both spins, and are converged to about 5%, except beside narrow peaks and in dips. Those at the Fermi level are averaged over about 0.1 eV, so beside a steep edge they take in its tail.", "The rest of the states lies in shells that aren't named, such as most elements' outer s, or in no orbital, as between the atoms. Most metals' empty p shells aren't projected on, so their neighbours' counts and shares take in part of that weight.", "These states are calculated without spin–orbit coupling, which would split Se 4p.", "The remaining notes are on the crystal's structure and ground state.", "A crystal with this formula and space group has been made, but this one began from another, predicted structure, and needn't have the same arrangement of atoms."], "values": {"filled_shells": {"Nb 4d": {"electrons_per_atom": 4.0, "centre_eV": null, "lower_mark_eV": null, "upper_mark_eV": -1.1}, "Se 4p": {"electrons_per_atom": 4.2, "centre_eV": -3.3, "lower_mark_eV": -5.8, "upper_mark_eV": -1.0}}, "states_at_the_fermi_level_per_eV_per_atom": 0.18, "mean_states_per_eV_per_atom_in_ranges_from_the_fermi_level": {"−1.5 to 0 eV": 0.5, "−0.3 to 0 eV": 0.3, "0 to 0.3 eV": 0.11, "0 to 1.5 eV": 0.34}, "shares_at_the_fermi_level_percent": {"Se 4p": 65, "Nb 4d": 30, "the rest": 5}, "states_at_the_fermi_level_per_eV_per_atom_of_its_element": {"Nb 4d": 0.21, "Se 4p": 0.15}}, "structure": {"cell": {"a": 9.907, "b": 3.505, "c": 10.504, "beta": 106.47}, "sites": [["Nb", "2e", 0.0481, 0.25, 0.329], ["Nb", "2e", 0.3745, 0.25, 0.8067], ["Se", "2e", 0.1198, 0.25, 0.6011], ["Se", "2e", 0.4248, 0.25, 0.0845], ["Se", "2e", 0.5785, 0.25, 0.3633], ["Se", "2e", 0.7418, 0.25, 0.6168], ["Se", "2e", 0.7994, 0.25, 0.1312], ["Se", "2e", 0.9181, 0.25, 0.8447]], "relaxed_in": "r²SCAN+rVV10", "starting_structure": "a guess, made by putting other elements into another crystal's structure, and relaxing or resizing it with learned potentials"}, "ground_state": {"method": "r²SCAN+rVV10", "program": "our DFT code", "energy_above_hull_meV_per_atom": 0, "magnetic_order": "none"}, "notes_on_the_results": {"notes": ["Part of Nb 4d lies far down, among the s bands, which pull its lower mark down to −9.3 eV, and can pull its centre too, which comes out at −3.31 eV, so neither is given as a value.", "Within 1.5 eV of the Fermi level the density of states, per eV and atom and averaged over about 0.1 eV, is highest (0.88) at the upper end of that range. Within 1.5 eV of the Fermi level it is lowest (0.100) at +0.20 eV."]}, "run_times": {"this_property": ["Our DFT code, r²SCAN+rVV10 single point with density of states (16 atoms, 160 k-points, 931-point k-mesh for the density of states): 75 s on 16 vCPUs (AMD EPYC)."]}}